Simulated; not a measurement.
{"material": "P-3m1 GeSb₄Te₇(0001) on Pnma BaCu₂Se₂(101)", "family": "junctions of semiconductors and insulators", "design": {"substrate": "BaCu2Se2", "film": "GeSb4Te7", "fit": 1}, "method": "Our DFT code. r²SCAN+rVV10 with PAW at 480 eV and a dipole correction, on two stoichiometric slabs that meet at one interface, in vacuum. A metal's slab is about 12 Å thick, and another's about 18 to 22 Å, or less in the densest crystals. The learned potential PET-MAD, with D3, thins the strained film, relaxes each slab's far face, and searches the placings of a few stored endings. It moves a magnetic metal, and some other magnets, only as a whole, and those thin as a usual metal does. For up to three pairs of endings, DFT then relaxes up to 6 Å on each side of the interface, with the rest of the film rigid, and the same atoms of each slab alone. The values are those of the pair with the highest work of separation less the cost of its two cuts, which is the potential's less what the bare slabs gain in DFT. Band edges are the unstrained bulk crystals' in HSE06, plus spin–orbit shifts from r²SCAN in VASP where an element is as heavy as Cu (in a magnet, only with Se, Br, Te or I). They are lined up by the atoms' potentials in each slab's middle, and followed to the interface along any field there. Where a metal's carriers enter r²SCAN's own bands, they are read just behind the relaxed atoms. The crystals were relaxed once beforehand in VASP's r²SCAN+rVV10, and PET-MAD ranked their faces.", "check_against_measurements": {"summary": "The valence offsets were compared with published measurements on 103 pairs, whatever face was measured, and the conduction offsets on 40, many of them derived from measured gaps. They were 0.91 and 0.93 eV off (root mean square). Half of the valence offsets were within 0.38 eV, but 19 missed by over 1 eV, and the worst by 3.9 eV. Sorted afterwards, those with a face that is said to be made neutral by a partly filled plane, or with a warning of a field, did no better than predicting no change, and those with a gap of over 6 eV were about 1.2 eV off. The work and the dipole are unchecked. About a fifth of the library was added after this comparison: most of its magnets, ordered alloys and semimetals, every crystal of over 24 atoms, and those with Pr, Nd or a noble gas.", "properties": {"valence offset": {"bar": "missed, with a mean error in a change of 0.92 eV, against a bar of 0.35 and 1.76 for predicting no change", "least_change_taken_as_resolved": "0.95 eV"}, "conduction offset": {"bar": "missed, with a mean error in a change of 0.70 eV, against a bar of 0.35 and 1.42 for predicting no change", "least_change_taken_as_resolved": "0.95 eV"}}}, "no_result": "The band edges of bulk GeSb₄Te₇ couldn't be calculated, so no DFT was run on the interface. The electrons did not reach self-consistency.", "run_times": ["r²SCAN+rVV10 potentials and edges of a bulk crystal in our DFT code, 2 runs (12 to 20 atoms): 10 to 17 s each on 16 vCPUs (AMD EPYC).", "HSE06 band edges of a bulk crystal in our DFT code (20 atoms): 23 s on 60 vCPUs (AMD EPYC).", "HSE06 band edges of a bulk crystal in our DFT code (12 atoms): 36 s on 16 vCPUs (AMD EPYC).", "structure search with the learned potential PET-MAD and D3 (128 atoms): 406 s on 16 vCPUs (AMD EPYC)."]}